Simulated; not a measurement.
{"formula": "SrSc2(SeO3)4", "space_group": "P-1", "property": "effective masses", "method": {"name": "r²SCAN without spin–orbit coupling or phonons, as the bare bands' conductivity masses, averaged over each edge's carriers at 300 K", "program": "The DFT code and BoltzTraP2 26.3.1"}, "notes": ["A carrier's mass is the harmonic mean over directions.", "The distance to the next band is the least at one k-point, among the states within 0.1 eV of the edge.", "Coordinates of k are in the reciprocal axes of the conventional cell.", "The remaining notes are on the crystal's structure and ground state.", "The gap in r²SCAN is typically 20 to 30% too narrow, by our tests."], "caution": "Some of these results are doubtful; see the notes after them.", "values": {"electron_mass_mₑ": 3.2, "electron_masses_by_direction_mₑ": {"at 23° from a": 1.8, "at 4° from [1−11]": 2.9, "at 5° from [011]": 33}, "electron_density_of_states_mass_mₑ": 5.5, "effective_density_of_conduction_states_at_300_K_per_cm3": 3.2e+20, "conduction_bottom_at": "zone-boundary point k = (0.5, 0, 0.5)", "distance_to_the_next_conduction_band_eV": 0.12, "hole_mass_mₑ": 2.6, "hole_masses_by_direction_mₑ": {"at 16° from [1−10]": 1.5, "at 15° from [10−1]": 3.2, "at 21° from [110]": 5.9}, "hole_density_of_states_mass_mₑ": 3.0, "effective_density_of_valence_states_at_300_K_per_cm3": 1.3e+20, "valence_top_at": "zone-boundary point k = (0.5, 0.5, 0)", "distance_to_the_next_valence_band_eV": 0.23}, "structure": {"cell": {"a": 5.323, "b": 7.026, "c": 7.769, "alpha": 85.86, "beta": 89.14, "gamma": 84.6}, "sites": [["Sr", "1a", 0, 0, 0], ["Sc", "1b", 0, 0, 0.5], ["Sc", "1e", 0.5, 0.5, 0], ["Se", "2i", 0.0111, 0.5472, 0.7337], ["Se", "2i", 0.478, 0.1924, 0.6921], ["O", "2i", 0.023, 0.7098, 0.5642], ["O", "2i", 0.1489, 0.6528, 0.8983], ["O", "2i", 0.2365, 0.9385, 0.2835], ["O", "2i", 0.2837, 0.0168, 0.6795], ["O", "2i", 0.3016, 0.4285, 0.2198], ["O", "2i", 0.4161, 0.2388, 0.9029]], "relaxed_in": "r²SCAN", "starting_structure": "a guess, made by putting other elements into another crystal's structure, and relaxing or resizing it with learned potentials"}, "ground_state": {"method": "r²SCAN", "program": "dft", "energy_above_hull_meV_per_atom": 2, "magnetic_order": "none"}, "notes_on_the_results": {"notes": ["The conduction band comes within 0.02 eV of its bottom at the zone-boundary point k = (0.5, 0.5, 0) too."], "on_the_method": {"known_error": "We have no test on bands as narrow as its electrons', whose masses depend strongly on the functional, and whose real carriers often hop as small polarons, while in our tests the holes' masses of nine semiconductors were 13% off HSE06's."}}, "run_times": {"this_property": ["r²SCAN single point with band energies, 5 runs (19 atoms, 36 k-points): from 15 s (bands at 98 k-points) to 27 s (bands at 287 k-points) on 16 vCPUs (AMD EPYC), summing to 1.8 min.", "BoltzTraP2, band interpolation and Boltzmann transport (19 atoms, 6 bands, 617 irreducible k-points): 8 s on 4 vCPUs (AMD EPYC).", "Together these used 29 vCPU-minutes."]}}